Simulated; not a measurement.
{"formula": "MgMnSn", "space_group": "Pnma", "property": "Bader charges", "method": {"name": "r²SCAN, with Bader's analysis of the density", "program": "our DFT code", "known_error": "In our tests on over 100 crystals, our DFT code's and VASP's mean charges of an element differed by 0.01 e in the median, and by about 0.3 e at most, in perchlorates, where our DFT code's match a calculation with all the electrons."}, "notes": ["A Bader charge is not an oxidation state: in a salt it's usually smaller, and in an alloy it also counts how the atoms share the space.", "Our own script averages the atoms' charges, and gives any maximum of the density on a bond between two like atoms of a non-metal or metalloid to those atoms.", "Electrons between the atoms, as in an electride, count as an atom's unless the density has a maximum there.", "The values leave out spin–orbit coupling.", "The remaining notes are on the crystal's structure and ground state.", "r²SCAN can give a metal moments that are too large, or that the real one lacks, and can choose the wrong order.", "r²SCAN's large moments on Mn made several metals' volumes over 5% too large in our tests."], "caution": "The crystal's structure or ground state is in some doubt; see the notes after the results.", "values": {"mean_charges_e": {"Mg": 1.54, "Mn": 0.26, "Sn": -1.8}, "mean_basin_volumes_Å3": {"Mg": 7.5, "Mn": 17.6, "Sn": 38.8}}, "structure": {"cell": {"a": 7.426, "b": 4.258, "c": 8.088}, "sites": [["Mg", "4c", -0.0369, 0.25, 0.1862], ["Mn", "4c", 0.3791, 0.25, 0.94], ["Sn", "4c", 0.2503, 0.25, 0.6216]], "relaxed_in": "r²SCAN", "starting_structure": "a guess, made by putting other elements into a known structure and scaling its cell"}, "ground_state": {"method": "r²SCAN", "program": "our DFT code", "energy_above_hull_meV_per_atom": 49, "magnetic_order": "antiferromagnetic"}, "notes_on_the_results": {"notes": ["The remaining notes are on the crystal's structure and ground state.", "The crystal lies 49 meV per atom above another structure of this formula, one built by analogy with a form of MgMnGe, in space group P4/nmm.", "In its magnetic order, a distortion strains the crystal by up to 1.0% and shifts atoms by up to 0.04 Å, which is averaged out in the structure that is given."]}, "run_times": {"this_property": ["Our DFT code, r²SCAN single point with Bader charges (24 atoms, 192 k-points, spin-polarised): 2.7 min on 16 vCPUs (Intel Xeon)."]}}